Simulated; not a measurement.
{"formula": "RbK2Cu3Sb2", "space_group": "R-3m", "property": "Bader charges", "method": {"name": "r²SCAN+rVV10, with Bader's analysis of the density", "program": "our DFT code", "known_error": "In our tests on over 100 crystals, our DFT code's and VASP's mean charges of an element differed by 0.01 e in the median, and by about 0.3 e at most, in perchlorates, where our DFT code's match a calculation with all the electrons."}, "notes": ["A Bader charge is not an oxidation state: in a salt it's usually smaller, and in an alloy it also counts how the atoms share the space.", "Our own script averages the atoms' charges, and gives any maximum of the density on a bond between two like atoms of a non-metal or metalloid to those atoms.", "The values leave out spin–orbit coupling.", "The remaining notes are on the crystal's structure and ground state.", "The gap in r²SCAN+rVV10 is typically 20 to 30% too narrow, by our tests."], "values": {"mean_charges_e": {"Rb": 0.75, "K": 0.75, "Cu": -0.15, "Sb": -0.89}, "mean_basin_volumes_Å3": {"Rb": 29.8, "K": 21.4, "Cu": 22.3, "Sb": 42.5}}, "structure": {"cell": {"a": 5.981, "c": 21.735}, "sites": [["Rb", "3a", 0, 0, 0], ["K", "6c", 0, 0, 0.4157], ["Cu", "9d", 0.5, 0, 0.5], ["Sb", "6c", 0, 0, 0.2505]], "relaxed_in": "r²SCAN+rVV10", "starting_structure": "a guess, made by putting other elements into a known structure and scaling its cell"}, "ground_state": {"method": "r²SCAN+rVV10", "program": "our DFT code", "energy_above_hull_meV_per_atom": 77, "magnetic_order": "none"}, "run_times": {"this_property": ["Our DFT code, r²SCAN+rVV10 single point with Bader charges (8 atoms, 196 k-points): 38 s on 4 vCPUs (Intel Xeon)."]}}